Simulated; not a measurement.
{"formula": "RaHfF6", "space_group": "R-3m", "property": "orbital make-up of the electronic states", "method": {"name": "r²SCAN, with Löwdin's projections of the states", "program": "our DFT code", "known_error": "In our tests on 61 crystals, our DFT code and VASP agreed within 0.05 eV on a centre and 1 point on a share nine times in ten, but another choice of orbitals often changes a share by 10 to 60% of itself, and typically moves a centre by 0.1 eV, or by 0.3 for an early metal's d and 0.7 for a metal's p."}, "notes": ["Our DFT code projects the states on free atoms' orbitals, made orthogonal by Löwdin's method, and our own script averages over energy, so counts and shares are approximate.", "A shell's centre is the mean energy of the middle 80% of its filled states, over all its element's atoms, and its marks are the means around their 10% and 90% points. Its count includes its share of the bonds, so a formally empty shell has one too.", "What a shell has below the lowest energy that is counted, as in the 2s bands of N, O and F, is left out, so its count can be short.", "Energies are from the valence-band top, and states are counted down to −12 eV. A shell may have gaps between its marks, so its centre is a mean and needn't be a level. Weight in a distant band can pull a mark far out, and the centre too.", "The shares of the highest filled and the lowest empty state are means over any states that are degenerate with them. Those within 0.3 eV can differ, since a flatter band nearby can outweigh that state.", "The empty d shell of Ra is projected on for the shares, and not for the counts.", "The d shell of Ra is wide enough to take in part of the neighbours' states, so its weight in the filled states can be too high.", "These states are calculated without spin–orbit coupling, which would split Hf 5d.", "The remaining notes are on the crystal's structure and ground state.", "Nearly all the compounds of Ra from which the hull is built are copies of like elements' compounds, so a missing competing phase is likelier than usual.", "The gap of a halide in r²SCAN is typically 25 to 35% too narrow, by our tests."], "caution": "Some of these results are doubtful; see the notes after them.", "values": {"filled_shells": {"Hf 5d": {"electrons_per_atom": 1.5, "centre_eV": -2.34, "lower_mark_eV": -2.9, "upper_mark_eV": -1.7}, "F 2p": {"electrons_per_atom": 5.6, "centre_eV": -1.33, "lower_mark_eV": -2.7, "upper_mark_eV": -0.4}}, "shares_within_0.3_eV_of_the_valence_band_top_percent": {"F 2p": 99}, "shares_within_0.3_eV_of_the_conduction_band_bottom_percent": {"Hf 5d": 45, "F 2p": 8, "Ra 6d": 1, "the rest": 47}, "shares_of_the_highest_filled_state_percent": {"F 2p": 100}, "shares_of_the_lowest_empty_state_percent": {"Hf 5d": 25, "F 2p": 3, "Ra 6d": 1, "the rest": 71}}, "structure": {"cell": {"a": 7.674, "c": 7.644}, "sites": [["Ra", "3a", 0, 0, 0], ["Hf", "3b", 0, 0, 0.5], ["F", "18h", 0.1187, 0.8813, 0.6611]], "relaxed_in": "r²SCAN", "starting_structure": "a guess, made by putting other elements into another crystal's structure, with its cell estimated from like compounds, by learned potentials and a fit to DFT's volumes"}, "ground_state": {"method": "r²SCAN", "program": "our DFT code", "energy_above_hull_meV_per_atom": 0, "magnetic_order": "none"}, "notes_on_the_results": {"notes": ["The rest of the states lies in shells that aren't named, such as most elements' outer s, or in no orbital, as between the atoms. At the conduction-band bottom it is so large that the named shells are a poor description. Most metals' empty p shells aren't projected on, so their neighbours' counts and shares take in part of that weight."]}, "run_times": {"this_property": ["Our DFT code, r²SCAN single point with density of states, 2 runs (8 atoms, 5×5×5 k-mesh, 11×11×11 k-mesh for the density of states): 6 to 12 s each on 16 vCPUs.", "Of these, the runs added for the analysis of the shells (methods run: r²SCAN) used 3.2 vCPU-minutes.", "Of these, the runs added for the analysis of the band edges (methods run: r²SCAN) used 96 vCPU-seconds.", "A calculation may also rest on runs that weren't added for it."]}}